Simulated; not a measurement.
{"formula": "Mo4MnSi3", "space_group": "I4/mcm", "property": "altermagnetism and spin splitting", "method": {"name": "r²SCAN", "program": "dft", "known_error": "Its classing of a given order agreed with a second analysis for all 137 antiferromagnets in our tests, so it is as sure as the calculated order and structure."}, "notes": ["The remaining notes are on the crystal's structure and ground state.", "r²SCAN can give a metal moments that are too large, or that the real one lacks, and can choose the wrong order."], "structure": {"cell": {"a": 9.564, "c": 4.829}, "sites": [["Mo", "16k", 0.0795, 0.2253, 0], ["Mn", "4b", 0, 0.5, 0.25], ["Si", "4a", 0, 0, 0.25], ["Si", "8h", 0.1596, 0.6596, 0]], "relaxed_in": "r²SCAN", "starting_structure": "a guess, made by putting other elements into another crystal's structure, and relaxing or resizing it with learned potentials"}, "values": {"is_altermagnet": false, "largest_spin_moment_within_a_sphere_μB": 2.72}, "ground_state": {"method": "r²SCAN", "program": "dft", "energy_above_hull_meV_per_atom": 0, "magnetic_order": "antiferromagnetic"}, "notes_on_the_results": {"notes": ["In the calculated order, spins are parallel out to 4.83 Å, and opposed in half of the Mn–Mn pairs at 6.76 Å and in half at 7.18 Å. The real crystal's pattern can be another.", "It isn't an altermagnet, since a translation takes one spin's atoms to the other's, which makes the two spins' bands the same at every k-point. None of the orders that were searched is one."]}}